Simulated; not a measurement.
{"material": "R-3m Sb(0001) on P-3m1 La₂O₃(0001)", "family": "metals on semiconductors and insulators", "design": {"substrate": "La2O3", "film": "Sb", "fit": 1}, "method": "One abrupt interface between two stoichiometric slabs in vacuum, at 0 K, with the film strained to the substrate. Indices are on the axes of each space group's standard setting. Each crystal was relaxed beforehand in r²SCAN+rVV10 in VASP. The learned potential PET-MAD ranked its faces and endings, and with D3 chose the arrangement, and but for magnetic metals and some other magnets set the film's thinning and inner displacements and each slab's far face, which DFT holds as they are. r²SCAN+rVV10 in our DFT code (PAW, 480 eV, dipole correction) relaxed up to 6 Å on each side of the interface, and the same atoms of each slab alone, for up to three pairs of endings. The values are those of the pair with the highest work of separation less the cost of its two cuts, which is the potential's less what the bare slabs gain in DFT. Band edges are those of the unstrained bulk crystals in HSE06, plus any spin–orbit shift from r²SCAN in VASP, lined up by the atoms' potentials in each slab's middle, and followed to the interface along any field there.", "check_against_measurements": {"summary": "The barriers were compared with published measurements on 249 pairs, whatever face was measured and with a pair's two barriers related by its measured gap, and were 0.45 eV off for electrons and 0.53 for holes (root mean square), with the largest misses on wide gaps. Their differences between two substrates under one metal beat predicting none, though for electrons only narrowly without the gaps of over 5 eV, but those between two metals on one substrate didn't: they were 0.44 eV off against 0.38, though 70% of those measured at 0.2 eV or more had the right sign. The works were compared with those of 62 pairs, mostly from liquid drops on ceramics or glass and then raised by 28% (the median by which the solid metals' calculated surface energies exceed their liquids' measured surface tensions), and were 0.76 J/m² too high on average, most of all on nitrides, SiC and diamond, and their differences were worse than predicting none (1.04 against 0.54 J/m²). The dipole is unchecked. Where two metals' barriers were calculated to differ by 0.65 eV or more, the measured difference was typically a third of that, so a ranking of metals is the calculation's, and may not hold in real contacts. The 25 electron barriers that were calculated at 0.6 eV or less, with 1.5 eV or more for holes, were 0.5 eV too low on average. About a fifth of the library was added after this comparison: most of its magnets, ordered alloys and semimetals, every crystal of over 24 atoms, and those with Pr, Nd or a noble gas. Eleven electron barriers with those metals, seven of them Cr's, were then 0.77 eV off, or 0.43 without Cr on BN, which was 2.2 eV too low. Three more were stopped unfinished.", "properties": {"electron barrier": {"bar": "missed, with an error in a change of substrate of 0.63 eV, against a bar of 0.40 and 1.31 for predicting no change", "least_change_taken_as_resolved": "0.65 eV"}, "hole barrier": {"bar": "missed, with an error in a change of substrate of 0.80 eV, against a bar of 0.40 and 1.71 for predicting no change", "least_change_taken_as_resolved": "0.8 eV"}}, "failed": {"a barrier's change between two metals on one substrate": "an error of 0.44 eV, against a bar of 0.40 and 0.38 for predicting no change", "work of separation": "an error in a change of 1.04 J/m², against a bar of 0.45 and 0.54 for predicting no change"}}, "known_limit": "Against measurements of liquid metals on crystals with a gap, this method's works of separation did worse than predicting no change. They are those of ideal, clean faces, and can be many times the measured ones, above all on diamond, SiC and nitrides.", "warnings": ["Nothing tests how far the two crystals would react in time, or whether this interface could be grown. Other faces, endings or oxygen contents can give very different values."], "caution": "Some of these results are doubtful; see the notes after them.", "substrate": {"formula": "La2O3", "space_group": "P-3m1", "lattice_lengths_A": [3.924, 3.924, 6.077], "face": "(0001)", "cells_in_the_ending": 1, "outer_planes_before_relaxing": "O, La at 0.7 Å, O at 2.1 Å", "on_the_relaxed_bare_face": "each element's outermost atom lies at a depth of 0.0 Å for O and 0.6 Å for La", "hse06_gap_eV": 5.27, "r2scan_rvv10_gap_without_spin_orbit_coupling_eV": 4.18, "spin_orbit_coupling_included": true, "bare_ionisation_energy_eV": 6.37, "bare_electron_affinity_eV": 1.09}, "film": {"formula": "Sb", "space_group": "R-3m", "lattice_lengths_A": [4.33, 4.33, 11.337], "face": "(0001)", "cells_in_the_ending": 1, "outer_planes_before_relaxing": "Sb, Sb at 1.5 Å", "note": "The lattice lengths are the unstrained crystal's, and the bare levels the strained film's.", "bare_work_function_eV": 4.67}, "fit": "3 cells of Sb(0001) on 4 of La₂O₃(0001), with [1-100] along [11-20], in 53.3 Å² and 84 atoms; the film is strained by +4.7% and +4.7% in the plane and −6.5% along its normal", "values": {"electron_barrier_eV": 3.23, "hole_barrier_eV": 2.04, "work_of_separation_J_per_m2": 0.33, "shortest_distance_across_A": 3.19, "interface_dipole_eV": 0.35}, "standard_errors": {}, "definitions": {"electron_barrier_eV": "The substrate's conduction edge less the Fermi level.", "hole_barrier_eV": "The Fermi level less the substrate's valence edge.", "work_of_separation_J_per_m2": "The energy to part the interface into two relaxed slabs, with the film still strained.", "shortest_distance_across_A": "The shortest distance between an atom of the substrate and one of the film.", "interface_dipole_eV": "How far joining raises the film's levels against the substrate's, from where a common vacuum level puts them."}, "search": ["the learned potential PET-MAD, with D3's dispersion, relaxed 32 placings, and has a work of separation of 0.47 J/m² for this one", "La₂O₃ ends, before relaxing and in one cell of its face, in O, La at 0.7 Å, O at 2.1 Å", "Sb ends, before relaxing and in one cell of its face, in Sb, Sb at 1.5 Å"], "other_endings": [], "bonding": "shortest distance across 3.19 Å (Sb–O, the film's atom first); contacts within 1.17 times their covalent radii and 0.7 Å of both atoms' shortest: Sb–La 5.6 per nm² at 3.65–3.67 Å", "structure": {"cell_A": [[7.848, 0.0, 0.0], [-3.924, 6.797, 0.0], [0.0, 0.0, 44.8]], "symbols": "O La O La O O La O La O O La O La O O La O La O O La O La O O La O La O O La O La O O La O La O O La O La O O La O La O O La O La O O La O La O Sb Sb Sb Sb Sb Sb Sb Sb Sb Sb Sb Sb Sb Sb Sb Sb Sb Sb Sb Sb Sb Sb Sb Sb", "substrate_atoms": 60, "positions_from_the_learned_potential_A": [[-0.0, 2.26, 6.72], [1.96, 1.13, 7.35], [0.0, 0.01, 8.88], [-0.0, 2.26, 10.38], [1.96, 1.13, 11.05], [-0.0, 2.27, 12.82], [1.96, 1.13, 13.48], [0.0, 0.0, 14.97], [-0.0, 2.27, 16.46], [1.96, 1.13, 17.11], [-0.0, 2.26, 18.88], [1.96, 1.13, 19.56], [3.92, 6.72, 21.02], [-0.04, 2.33, 22.57], [1.87, 1.13, 23.15], [-1.96, 5.66, 6.72], [-0.0, 4.53, 7.35], [-1.96, 3.4, 8.88], [-1.96, 5.66, 10.38], [0.0, 4.53, 11.05], [-1.96, 5.66, 12.82], [-0.0, 4.53, 13.48], [-1.96, 3.4, 14.97], [-1.96, 5.66, 16.46], [-0.0, 4.53, 17.11], [-1.96, 5.66, 18.86], [-0.01, 4.53, 19.56], [-1.9, 3.43, 21.02], [-1.97, 5.67, 22.58], [0.04, 4.61, 23.16], [3.92, 2.26, 6.72], [5.88, 1.13, 7.35], [3.93, 0.01, 8.88], [3.92, 2.26, 10.38], [5.89, 1.13, 11.05], [3.92, 2.27, 12.82], [5.89, 1.13, 13.48], [3.92, -0.0, 14.97], [3.92, 2.27, 16.46], [5.89, 1.13, 17.11], [3.93, 2.26, 18.87], [5.88, 1.13, 19.56], [3.87, 0.05, 21.01], [3.88, 2.22, 22.57], [5.88, 1.13, 23.1], [1.96, 5.66, 6.72], [3.92, 4.53, 7.35], [1.96, 3.4, 8.88], [1.96, 5.66, 10.38], [3.93, 4.53, 11.05], [1.96, 5.66, 12.82], [3.92, 4.53, 13.48], [1.96, 3.4, 14.97], [1.96, 5.66, 16.46], [3.92, 4.53, 17.11], [1.96, 5.67, 18.87], [3.92, 4.54, 19.56], [1.97, 3.41, 21.03], [2.02, 5.67, 22.57], [3.97, 4.46, 23.16], [1.95, 3.35, 38.08], [-0.66, 3.36, 36.67], [0.64, 1.09, 34.44], [5.87, 1.09, 33.03], [-0.67, 3.35, 30.94], [0.65, 1.08, 29.53], [1.95, 3.35, 27.29], [-0.69, 3.25, 25.93], [-1.97, 5.62, 38.08], [3.26, 5.62, 36.67], [4.57, 3.35, 34.44], [1.95, 3.35, 33.03], [3.26, 5.62, 30.94], [4.57, 3.36, 29.53], [-1.97, 5.62, 27.21], [3.16, 5.69, 25.93], [5.87, 1.09, 38.08], [3.26, 1.09, 36.67], [0.64, 5.62, 34.44], [-1.98, 5.62, 33.03], [3.26, 1.09, 30.94], [0.63, 5.61, 29.53], [5.87, 1.09, 27.45], [3.37, 1.13, 25.93]], "relaxed_positions_A": [[-0.0, 2.26, 6.72], [1.96, 1.13, 7.35], [0.0, 0.01, 8.88], [-0.0, 2.26, 10.38], [1.96, 1.13, 11.05], [0.0, 2.27, 12.82], [1.96, 1.13, 13.48], [0.0, 0.0, 14.97], [0.0, 2.27, 16.46], [1.96, 1.13, 17.11], [-0.0, 2.26, 18.9], [1.96, 1.13, 19.56], [3.93, 6.76, 21.03], [-0.02, 2.3, 22.54], [1.9, 1.13, 23.14], [-1.96, 5.66, 6.72], [-0.0, 4.53, 7.35], [-1.96, 3.4, 8.88], [-1.96, 5.66, 10.38], [0.0, 4.53, 11.05], [-1.96, 5.66, 12.82], [0.0, 4.53, 13.48], [-1.96, 3.4, 14.97], [-1.96, 5.66, 16.46], [0.0, 4.53, 17.11], [-1.96, 5.66, 18.89], [-0.0, 4.53, 19.56], [-1.93, 3.42, 21.03], [-1.96, 5.66, 22.54], [0.03, 4.58, 23.14], [3.92, 2.26, 6.72], [5.88, 1.13, 7.35], [3.93, 0.01, 8.88], [3.92, 2.26, 10.38], [5.89, 1.13, 11.05], [3.92, 2.27, 12.82], [5.89, 1.13, 13.48], [3.92, 0.0, 14.97], [3.92, 2.27, 16.46], [5.89, 1.13, 17.11], [3.93, 2.26, 18.9], [5.89, 1.13, 19.56], [3.89, 0.02, 21.03], [3.91, 2.23, 22.54], [5.89, 1.13, 23.1], [1.96, 5.66, 6.72], [3.92, 4.53, 7.35], [1.96, 3.4, 8.88], [1.96, 5.66, 10.38], [3.93, 4.53, 11.05], [1.96, 5.66, 12.82], [3.92, 4.53, 13.48], [1.96, 3.4, 14.97], [1.96, 5.66, 16.46], [3.92, 4.53, 17.11], [1.96, 5.67, 18.9], [3.93, 4.53, 19.56], [1.96, 3.4, 21.04], [2.0, 5.66, 22.54], [3.96, 4.48, 23.14], [1.95, 3.36, 38.19], [-0.67, 3.36, 36.78], [0.64, 1.09, 34.55], [5.87, 1.09, 33.14], [-0.67, 3.36, 31.05], [0.64, 1.1, 29.63], [1.95, 3.36, 27.4], [-0.69, 3.28, 25.99], [-1.98, 5.62, 38.19], [3.26, 5.63, 36.78], [4.56, 3.36, 34.55], [1.94, 3.36, 33.14], [3.26, 5.62, 31.05], [4.56, 3.36, 29.63], [-1.97, 5.63, 27.34], [3.2, 5.69, 25.99], [5.87, 1.09, 38.19], [3.26, 1.09, 36.78], [0.64, 5.62, 34.55], [-1.98, 5.62, 33.14], [3.26, 1.09, 31.05], [0.64, 5.62, 29.63], [5.88, 1.1, 27.52], [3.34, 1.12, 25.99]], "largest_force_eV_per_A": 0.029}, "notes_on_the_results": {"warnings": ["Sb has few states at its Fermi level, which its faces, strain or doping can therefore move, and it's calculated without spin–orbit coupling."]}, "run_times": ["structure search with the learned potential PET-MAD and D3 (84 atoms): 84 s on 16 vCPUs (Intel Xeon).", "r²SCAN+rVV10 potentials and edges of a bulk crystal in our DFT code (5 atoms): 6 s on 16 vCPUs (AMD EPYC).", "HSE06 band edges of a bulk crystal in our DFT code (5 atoms): 7 s on 16 vCPUs (AMD EPYC).", "r²SCAN+rVV10 relaxation of a slab in our DFT code, 3 runs (24 to 84 atoms): 31 to 969 s each on 16 vCPUs (AMD EPYC, Intel Xeon).", "r²SCAN+rVV10 single point of a slab in our DFT code (84 atoms): 573 s on 60 vCPUs (Intel Xeon).", "r²SCAN+rVV10 single point of a slab in our DFT code, 2 runs (24 to 60 atoms): 67 to 104 s each on 16 vCPUs (AMD EPYC)."]}